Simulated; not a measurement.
{"material": "P6₃mc InN(11-20) on F-43m TiCoSb(110)", "family": "junctions of semiconductors and insulators", "design": {"substrate": "TiCoSb", "film": "InN", "fit": 1}, "method": "One abrupt interface between two stoichiometric slabs in vacuum, at 0 K, with the film strained to the substrate. Indices are on the axes of each space group's standard setting. Each crystal was relaxed beforehand in r²SCAN+rVV10 in VASP. The learned potential PET-MAD ranked its faces and endings, and with D3 chose the arrangement, and but for magnetic metals and some other magnets set the film's thinning and inner displacements and each slab's far face, which DFT holds as they are. r²SCAN+rVV10 in our DFT code (PAW, 480 eV, dipole correction) relaxed up to 6 Å on each side of the interface, and the same atoms of each slab alone, for up to three pairs of endings. The values are those of the pair with the highest work of separation less the cost of its two cuts, which is the potential's less what the bare slabs gain in DFT. Band edges are those of the unstrained bulk crystals in HSE06, plus any spin–orbit shift from r²SCAN in VASP, lined up by the atoms' potentials in each slab's middle, and followed to the interface along any field there.", "check_against_measurements": {"summary": "The valence offsets were compared with published measurements on 103 pairs, whatever face was measured, and the conduction offsets on 40, many of them derived from measured gaps. They were 0.91 and 0.93 eV off (root mean square). Half of the valence offsets were within 0.38 eV, but 19 missed by over 1 eV, and the worst by 3.9 eV. Sorted afterwards, those with a face that is said to be made neutral by a partly filled plane, or with a warning of a field, did no better than predicting no change, and those with a gap of over 6 eV were about 1.2 eV off. The work and the dipole are unchecked. About a fifth of the library was added after this comparison: most of its magnets, ordered alloys and semimetals, every crystal of over 24 atoms, and those with Pr, Nd or a noble gas.", "properties": {"valence offset": {"bar": "missed, with a mean error in a change of 0.92 eV, against a bar of 0.35 and 1.76 for predicting no change", "least_change_taken_as_resolved": "0.95 eV"}, "conduction offset": {"bar": "missed, with a mean error in a change of 0.70 eV, against a bar of 0.35 and 1.42 for predicting no change", "least_change_taken_as_resolved": "0.95 eV"}}}, "known_limit": "Our DFT code often warns that a k-mesh, which is shifted off Γ, lacks the crystal's symmetry. For 107 bulk crystals with that warning, the HSE06 gaps were within 0.1 eV of VASP's. Its effect on the slabs is untested.", "warnings": ["Nothing tests how far the two crystals would react in time, or whether this interface could be grown. Other faces, endings or oxygen contents can give very different values."], "caution": "Some of these results are doubtful; see the notes after them.", "substrate": {"formula": "TiCoSb", "space_group": "F-43m", "lattice_lengths_A": [5.84, 5.84, 5.84], "face": "(110)", "cells_in_the_ending": 1, "outer_planes_before_relaxing": "TiCoSb, TiCoSb at 2.1 Å", "on_the_relaxed_bare_face": "each element's outermost atom lies at a depth of 0.0 Å for Sb, 0.4 Å for Ti and 0.4 Å for Co", "hse06_gap_eV": 1.4, "r2scan_rvv10_gap_without_spin_orbit_coupling_eV": 1.21, "spin_orbit_coupling_included": true, "bare_ionisation_energy_eV": 4.84, "bare_electron_affinity_eV": 3.44}, "film": {"formula": "InN", "space_group": "P6_3mc", "lattice_lengths_A": [3.54, 3.54, 5.723], "face": "(11-20)", "cells_in_the_ending": 1, "outer_planes_before_relaxing": "In₂N₂, In₂N₂ at 1.8 Å", "on_the_relaxed_bare_face": "each element's outermost atom lies at a depth of 0.0 Å for N and 0.2 Å for In", "note": "The lattice lengths are the unstrained crystal's, and the bare levels the strained film's.", "hse06_gap_eV": 0.68, "r2scan_rvv10_gap_without_spin_orbit_coupling_eV": 0.04, "spin_orbit_coupling_included": true, "bare_ionisation_energy_eV": 5.99, "bare_electron_affinity_eV": 5.31}, "fit": "2 cells of InN(11-20) on 3 of TiCoSb(110), with [0001] along [001], in 72.3 Å² and 203 atoms; the film is strained by +2.0% and +1.0% in the plane and −1.1% along its normal", "values": {"valence_offset_eV": -0.86, "conduction_offset_eV": -1.58, "work_of_separation_J_per_m2": 2.17, "shortest_distance_across_A": 1.82, "interface_dipole_eV": 0.29, "alignment": "a broken gap (type III), with the lower conduction edge in InN and the higher valence edge in TiCoSb"}, "standard_errors": {"valence_offset_eV": 0.2, "conduction_offset_eV": 0.2, "interface_dipole_eV": 0.2}, "definitions": {"valence_offset_eV": "The film's valence edge less the substrate's.", "conduction_offset_eV": "The film's conduction edge less the substrate's.", "work_of_separation_J_per_m2": "The energy to part the interface into two relaxed slabs, with the film still strained.", "shortest_distance_across_A": "The shortest distance between an atom of the substrate and one of the film.", "interface_dipole_eV": "How far joining raises the film's levels against the substrate's, from where a common vacuum level puts them.", "standard_errors": "Rough allowances for tied endings, a field in a slab, charge in r²SCAN's bands or a semimetal's gap on the k-mesh. They aren't statistical, and leave out the method's own error."}, "search": ["the learned potential PET-MAD, with D3's dispersion, relaxed 32 placings, and has a work of separation of 2.19 J/m² for this one", "TiCoSb ends, before relaxing and in one cell of its face, in TiCoSb, TiCoSb at 2.1 Å", "InN ends, before relaxing and in one cell of its face, in In₂N₂, In₂N₂ at 1.8 Å"], "other_endings": [], "bonding": "shortest distance across 1.82 Å (N–Ti, the film's atom first); contacts within 1.17 times their covalent radii and 0.7 Å of both atoms' shortest: N–Ti 6.9 per nm² at 1.82–2.07 Å, N–Co 2.8 per nm² at 1.93–1.99 Å, In–Co 2.8 per nm² at 2.43–2.61 Å, In–Sb 4.1 per nm² at 2.96–3.03 Å", "structure": {"cell_A": [[0.0, 5.84, 0.0], [-12.387, 0.0, 0.0], [0.0, 0.0, 57.6]], "symbols": "Ti Co Sb Ti Co Sb Ti Co Sb Ti Co Sb Ti Co Sb Ti Co Sb Ti Co Sb Ti Co Sb Ti Co Sb Ti Co Sb Ti Co Sb Ti Co Sb Ti Co Sb Ti Co Sb Ti Co Sb Ti Co Sb Ti Co Sb Ti Co Sb Ti Co Sb Ti Co Sb Ti Co Sb Ti Co Sb Ti Co Sb Ti Co Sb Ti Co Sb Ti Co Sb Ti Co Sb Ti Co Sb Ti Co Sb Ti Co Sb Ti Co Sb Ti Co Sb Ti Co Sb In In N N In In N N In In N N In In N N In In N N In In N N In In N N In In N N In In N N In In N N In In N N In In N N In In N N In In N N In In N N In In N N In In N N In In N N In In N N In In N N In In N N In In N N In In N N In In N N In In N N In In N N", "substrate_atoms": 99, "positions_from_the_learned_potential_A": [[-8.26, 5.75, 7.24], [-6.2, 4.3, 7.28], [-8.26, 2.81, 6.93], [-6.19, 2.92, 9.09], [-8.26, 1.41, 9.16], [-6.2, 5.84, 9.2], [-8.26, 5.83, 11.23], [-6.2, 4.37, 11.24], [-8.26, 2.91, 11.19], [-6.19, 2.92, 13.27], [-8.26, 1.46, 13.27], [-6.19, 0.0, 13.27], [-8.26, 0.0, 15.33], [-6.19, 4.38, 15.33], [-8.26, 2.92, 15.33], [-6.19, 2.92, 17.4], [-8.26, 1.46, 17.4], [-6.19, 0.0, 17.4], [-8.26, 0.0, 19.46], [-6.19, 4.38, 19.46], [-8.26, 2.92, 19.46], [-6.19, 2.92, 21.53], [-8.26, 1.46, 21.53], [-6.19, 0.0, 21.53], [-8.25, 5.84, 23.6], [-6.19, 4.39, 23.63], [-8.25, 2.92, 23.56], [-6.19, 2.92, 25.57], [-8.27, 1.43, 25.58], [-6.24, 5.84, 25.77], [-8.81, 0.01, 28.2], [-6.16, 4.56, 27.98], [-8.12, 2.89, 27.58], [-4.13, 5.75, 7.24], [-2.07, 4.3, 7.28], [-4.13, 2.81, 6.93], [-2.06, 2.92, 9.09], [-4.13, 1.41, 9.16], [-2.07, 5.84, 9.2], [-4.13, 5.83, 11.23], [-2.07, 4.37, 11.24], [-4.13, 2.91, 11.19], [-2.06, 2.92, 13.27], [-4.13, 1.46, 13.27], [-2.06, 0.0, 13.27], [-4.13, 0.0, 15.33], [-2.06, 4.38, 15.33], [-4.13, 2.92, 15.33], [-2.06, 2.92, 17.4], [-4.13, 1.46, 17.4], [-2.06, 0.0, 17.4], [-4.13, 0.0, 19.46], [-2.06, 4.38, 19.46], [-4.13, 2.92, 19.46], [-2.06, 2.92, 21.53], [-4.13, 1.46, 21.53], [-2.06, 0.0, 21.53], [-4.13, 0.03, 23.65], [-2.08, 4.39, 23.61], [-4.14, 2.94, 23.55], [-2.03, 2.93, 25.5], [-4.15, 1.51, 25.66], [-2.04, 0.02, 25.76], [-4.26, 0.44, 28.02], [-1.97, 4.69, 28.01], [-4.01, 3.4, 27.3], [-0.0, 5.75, 7.24], [-10.33, 4.3, 7.28], [-0.0, 2.81, 6.93], [-10.32, 2.92, 9.09], [-0.0, 1.41, 9.16], [-10.32, 5.84, 9.2], [-12.39, 5.83, 11.23], [-10.32, 4.37, 11.24], [-0.0, 2.91, 11.19], [-10.32, 2.92, 13.27], [0.0, 1.46, 13.27], [-10.32, 0.0, 13.27], [0.0, 0.0, 15.33], [-10.32, 4.38, 15.33], [0.0, 2.92, 15.33], [-10.32, 2.92, 17.4], [0.0, 1.46, 17.4], [-10.32, 0.0, 17.4], [0.0, 0.0, 19.46], [-10.32, 4.38, 19.46], [0.0, 2.92, 19.46], [-10.32, 2.92, 21.53], [0.0, 1.46, 21.53], [-10.32, 0.0, 21.53], [-0.01, 0.0, 23.58], [-10.32, 4.36, 23.55], [-12.38, 2.93, 23.54], [-10.31, 2.83, 25.56], [-0.0, 1.45, 25.53], [-10.35, 5.79, 25.61], [-11.76, 5.78, 28.41], [-10.3, 4.21, 27.53], [-0.13, 2.91, 27.53], [-4.93, 3.67, 50.43], [-6.56, 0.75, 50.43], [-4.7, 1.64, 50.67], [-6.79, 4.56, 50.67], [-7.85, 3.81, 48.97], [-3.64, 0.89, 48.97], [-7.81, 1.63, 48.93], [-3.68, 4.55, 48.93], [-4.73, 3.8, 47.14], [-6.76, 0.88, 47.14], [-4.71, 1.62, 47.19], [-6.77, 4.54, 47.19], [-7.81, 3.82, 45.43], [-3.67, 0.9, 45.43], [-7.82, 1.63, 45.43], [-3.67, 4.55, 45.43], [-4.72, 3.82, 43.68], [-6.77, 0.9, 43.68], [-4.72, 1.63, 43.68], [-6.76, 4.55, 43.68], [-7.81, 3.82, 41.93], [-3.67, 0.9, 41.93], [-7.82, 1.63, 41.93], [-3.67, 4.55, 41.93], [-4.72, 3.82, 40.18], [-6.77, 0.9, 40.18], [-4.72, 1.63, 40.18], [-6.76, 4.55, 40.18], [-7.81, 3.82, 38.43], [-3.67, 0.9, 38.43], [-7.82, 1.63, 38.43], [-3.67, 4.55, 38.43], [-4.72, 3.82, 36.68], [-6.77, 0.9, 36.68], [-4.72, 1.63, 36.68], [-6.76, 4.55, 36.68], [-7.81, 3.82, 34.93], [-3.67, 0.9, 34.93], [-7.82, 1.63, 34.93], [-3.67, 4.55, 34.93], [-4.72, 3.81, 33.26], [-6.79, 0.92, 33.22], [-4.77, 1.65, 33.22], [-6.75, 4.59, 33.16], [-7.74, 3.91, 31.39], [-3.72, 0.85, 31.59], [-7.87, 1.71, 31.53], [-3.61, 4.53, 31.55], [-4.76, 3.75, 29.96], [-6.78, 1.33, 29.75], [-4.62, 1.41, 29.67], [-7.47, 5.15, 29.38], [-11.13, 3.67, 50.43], [-0.36, 0.75, 50.43], [-10.89, 1.64, 50.67], [-0.6, 4.56, 50.67], [-1.65, 3.81, 48.97], [-9.84, 0.89, 48.97], [-1.62, 1.63, 48.93], [-9.87, 4.55, 48.93], [-10.92, 3.8, 47.14], [-0.57, 0.88, 47.14], [-10.91, 1.62, 47.19], [-0.58, 4.54, 47.19], [-1.62, 3.82, 45.43], [-9.87, 0.9, 45.43], [-1.63, 1.63, 45.43], [-9.86, 4.55, 45.43], [-10.91, 3.82, 43.68], [-0.58, 0.9, 43.68], [-10.92, 1.63, 43.68], [-0.57, 4.55, 43.68], [-1.62, 3.82, 41.93], [-9.87, 0.9, 41.93], [-1.63, 1.63, 41.93], [-9.86, 4.55, 41.93], [-10.91, 3.82, 40.18], [-0.58, 0.9, 40.18], [-10.92, 1.63, 40.18], [-0.57, 4.55, 40.18], [-1.62, 3.82, 38.43], [-9.87, 0.9, 38.43], [-1.63, 1.63, 38.43], [-9.86, 4.55, 38.43], [-10.91, 3.82, 36.68], [-0.58, 0.9, 36.68], [-10.92, 1.63, 36.68], [-0.57, 4.55, 36.68], [-1.62, 3.82, 34.93], [-9.87, 0.9, 34.93], [-1.63, 1.63, 34.93], [-9.86, 4.55, 34.93], [-10.93, 3.73, 33.24], [-0.61, 0.91, 33.12], [-10.92, 1.54, 33.1], [-0.56, 4.55, 33.14], [-1.54, 3.92, 31.33], [-9.83, 0.65, 31.45], [-1.74, 1.75, 31.41], [-9.85, 4.32, 31.49], [-10.4, 3.19, 29.73], [-1.73, 1.18, 29.32], [-10.29, 0.9, 29.31], [-0.7, 4.98, 29.55]], "relaxed_positions_A": [[-8.26, 5.75, 7.24], [-6.2, 4.3, 7.28], [-8.26, 2.81, 6.93], [-6.19, 2.92, 9.09], [-8.26, 1.41, 9.16], [-6.2, 5.84, 9.2], [-8.26, 5.83, 11.23], [-6.2, 4.37, 11.24], [-8.26, 2.91, 11.19], [-6.19, 2.92, 13.27], [-8.26, 1.46, 13.27], [-6.19, 0.0, 13.27], [-8.26, 0.0, 15.33], [-6.19, 4.38, 15.33], [-8.26, 2.92, 15.33], [-6.19, 2.92, 17.4], [-8.26, 1.46, 17.4], [-6.19, 0.0, 17.4], [-8.26, 0.0, 19.46], [-6.19, 4.38, 19.46], [-8.26, 2.92, 19.46], [-6.19, 2.92, 21.53], [-8.26, 1.46, 21.53], [-6.19, 0.0, 21.53], [-8.27, 5.84, 23.6], [-6.17, 4.4, 23.61], [-8.24, 2.92, 23.57], [-6.16, 2.95, 25.63], [-8.28, 1.43, 25.58], [-6.2, 5.9, 25.68], [-8.86, 0.17, 28.18], [-6.17, 4.51, 27.74], [-8.19, 2.96, 27.54], [-4.13, 5.75, 7.24], [-2.07, 4.3, 7.28], [-4.13, 2.81, 6.93], [-2.06, 2.92, 9.09], [-4.13, 1.41, 9.16], [-2.07, 5.84, 9.2], [-4.13, 5.83, 11.23], [-2.07, 4.37, 11.24], [-4.13, 2.91, 11.19], [-2.06, 2.92, 13.27], [-4.13, 1.46, 13.27], [-2.06, 0.0, 13.27], [-4.13, 0.0, 15.33], [-2.06, 4.38, 15.33], [-4.13, 2.92, 15.33], [-2.06, 2.92, 17.4], [-4.13, 1.46, 17.4], [-2.06, 0.0, 17.4], [-4.13, 0.0, 19.46], [-2.06, 4.38, 19.46], [-4.13, 2.92, 19.46], [-2.06, 2.92, 21.53], [-4.13, 1.46, 21.53], [-2.06, 0.0, 21.53], [-4.11, 0.02, 23.64], [-2.08, 4.39, 23.63], [-4.13, 2.94, 23.57], [-2.05, 2.9, 25.55], [-4.11, 1.56, 25.71], [-2.05, 0.01, 25.78], [-4.22, 0.24, 27.98], [-2.0, 4.66, 28.05], [-4.02, 3.22, 27.62], [-0.0, 5.75, 7.24], [-10.33, 4.3, 7.28], [-0.0, 2.81, 6.93], [-10.32, 2.92, 9.09], [-0.0, 1.41, 9.16], [-10.32, 5.84, 9.2], [-12.39, 5.83, 11.23], [-10.32, 4.37, 11.24], [-0.0, 2.91, 11.19], [-10.32, 2.92, 13.27], [0.0, 1.46, 13.27], [-10.32, 0.0, 13.27], [0.0, 0.0, 15.33], [-10.32, 4.38, 15.33], [0.0, 2.92, 15.33], [-10.32, 2.92, 17.4], [0.0, 1.46, 17.4], [-10.32, 0.0, 17.4], [0.0, 0.0, 19.46], [-10.32, 4.38, 19.46], [0.0, 2.92, 19.46], [-10.32, 2.92, 21.53], [0.0, 1.46, 21.53], [-10.32, 0.0, 21.53], [-0.01, -0.0, 23.6], [-10.32, 4.36, 23.56], [-12.39, 2.93, 23.54], [-10.34, 2.82, 25.57], [-0.02, 1.44, 25.54], [-10.36, 5.78, 25.65], [-11.75, 5.78, 28.51], [-10.36, 4.17, 27.59], [-0.13, 2.89, 27.56], [-4.94, 3.62, 50.56], [-6.56, 0.7, 50.56], [-4.7, 1.59, 50.8], [-6.8, 4.51, 50.8], [-7.85, 3.75, 49.1], [-3.65, 0.84, 49.1], [-7.82, 1.57, 49.06], [-3.68, 4.49, 49.06], [-4.73, 3.75, 47.28], [-6.76, 0.83, 47.28], [-4.72, 1.56, 47.32], [-6.78, 4.48, 47.32], [-7.82, 3.76, 45.56], [-3.68, 0.84, 45.56], [-7.82, 1.57, 45.56], [-3.67, 4.49, 45.56], [-4.72, 3.76, 43.81], [-6.78, 0.84, 43.81], [-4.73, 1.57, 43.81], [-6.77, 4.49, 43.81], [-7.82, 3.76, 42.06], [-3.68, 0.84, 42.06], [-7.82, 1.57, 42.06], [-3.67, 4.49, 42.06], [-4.72, 3.76, 40.31], [-6.78, 0.84, 40.31], [-4.73, 1.57, 40.31], [-6.77, 4.49, 40.31], [-7.82, 3.76, 38.56], [-3.68, 0.84, 38.56], [-7.82, 1.57, 38.56], [-3.67, 4.49, 38.56], [-4.72, 3.76, 36.81], [-6.78, 0.84, 36.81], [-4.73, 1.57, 36.81], [-6.77, 4.49, 36.81], [-7.82, 3.76, 35.06], [-3.68, 0.84, 35.06], [-7.82, 1.57, 35.06], [-3.67, 4.49, 35.06], [-4.69, 3.77, 33.36], [-6.78, 0.83, 33.35], [-4.78, 1.62, 33.37], [-6.71, 4.52, 33.41], [-7.69, 3.72, 31.68], [-3.72, 0.91, 31.69], [-7.85, 1.53, 31.64], [-3.66, 4.58, 31.66], [-5.24, 4.33, 30.17], [-6.74, 1.53, 29.78], [-4.68, 0.82, 29.72], [-7.33, 5.42, 28.98], [-11.13, 3.62, 50.56], [-0.37, 0.7, 50.56], [-10.9, 1.59, 50.8], [-0.6, 4.51, 50.8], [-1.66, 3.75, 49.1], [-9.84, 0.84, 49.1], [-1.62, 1.57, 49.06], [-9.87, 4.49, 49.06], [-10.93, 3.75, 47.28], [-0.57, 0.83, 47.28], [-10.91, 1.56, 47.32], [-0.58, 4.48, 47.32], [-1.63, 3.76, 45.56], [-9.87, 0.84, 45.56], [-1.63, 1.57, 45.56], [-9.86, 4.49, 45.56], [-10.92, 3.76, 43.81], [-0.58, 0.84, 43.81], [-10.92, 1.57, 43.81], [-0.57, 4.49, 43.81], [-1.63, 3.76, 42.06], [-9.87, 0.84, 42.06], [-1.63, 1.57, 42.06], [-9.86, 4.49, 42.06], [-10.92, 3.76, 40.31], [-0.58, 0.84, 40.31], [-10.92, 1.57, 40.31], [-0.57, 4.49, 40.31], [-1.63, 3.76, 38.56], [-9.87, 0.84, 38.56], [-1.63, 1.57, 38.56], [-9.86, 4.49, 38.56], [-10.92, 3.76, 36.81], [-0.58, 0.84, 36.81], [-10.92, 1.57, 36.81], [-0.57, 4.49, 36.81], [-1.63, 3.76, 35.06], [-9.87, 0.84, 35.06], [-1.63, 1.57, 35.06], [-9.86, 4.49, 35.06], [-10.93, 3.69, 33.34], [-0.61, 0.87, 33.22], [-10.92, 1.49, 33.22], [-0.58, 4.51, 33.24], [-1.62, 3.95, 31.4], [-9.8, 0.58, 31.55], [-1.74, 1.76, 31.49], [-9.76, 4.25, 31.62], [-10.37, 3.22, 29.82], [-1.73, 1.2, 29.4], [-10.32, 0.92, 29.45], [-0.77, 5.02, 29.58]], "largest_force_eV_per_A": 0.053}, "notes_on_the_results": {"warnings": ["Alone, the slab of TiCoSb has states deep in its gap, as a face that isn't fully reconstructed does. Its bare levels, the dipole and the work may therefore be far from a real surface's, and so may the line-up where the crystals hardly bond.", "r²SCAN all but closes InN's gap, so its edges are less sure.", "In r²SCAN's narrower gaps the two crystals' bands overlap, so charge that passes between them may make the offsets too small.", "The joined cell has rearranged, moving an atom of N in InN by 1.4 Å, and another search could end elsewhere."]}, "run_times": ["structure search with the learned potential PET-MAD and D3 (203 atoms): 427 s on 16 vCPUs (AMD EPYC).", "r²SCAN+rVV10 potentials and edges of a bulk crystal in our DFT code, 2 runs (3 to 4 atoms): 4 to 10 s each on 16 vCPUs (AMD EPYC, Intel Xeon).", "HSE06 band edges of a bulk crystal in our DFT code, 2 runs (3 to 4 atoms): 6 to 9 s each on 16 vCPUs (AMD EPYC).", "r²SCAN+rVV10 relaxation of a slab in our DFT code, 3 runs (99 to 203 atoms): 187 to 1,500 s each on 16 vCPUs (AMD EPYC).", "r²SCAN+rVV10 single point of a slab in our DFT code, 3 runs (99 to 203 atoms): 64 to 751 s each on 16 vCPUs (AMD EPYC, Intel Xeon)."]}